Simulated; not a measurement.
{"film": "amorphous In–Mg oxide (In:Mg = 5:1)", "defect": "an oxygen vacancy", "series": "Oxygen vacancies in amorphous In–Mg oxide (In:Mg = 5:1), from site to site", "method": "Plane-wave PAW DFT in our DFT code, at the one k-point (¼, ¼, ¼) and at the film's own fixed lattice. r²SCAN found the structures, with the middle of a smooth cutoff at 330 eV in the searches and then at 540 eV. HSE06, DD-PBE0 and HISS are single points at those structures, at 510 eV. DD-PBE0 has 1/ε∞ = 0.254 of exact exchange, by the film's calculated ε∞, and HISS is a double range-separated hybrid. An even number of electrons was relaxed without spin, and then tested for a lower magnetic state in r²SCAN, but in the hybrids only at saddles with a narrow gap. \"HSE06, relaxed\" is no single point, but has each structure converged again in HSE06. At each charge DFT relaxed starting structures about the site, and for a full shell that stayed there a learned potential proposed more. The lowest form at the site was taken, which needn't be the lowest in the cell. Where hops were searched, it then settled, step by step, into any lower minimum that it reaches with its electrons kept, either over less than 0.2 eV or, if that minimum is no hop away, by a way no higher than its lowest hop. Values are for the settled form unless they say otherwise. A vacancy lies at that O site of the perfect film which is left over when all O are matched to those by the least movement, so it can move while trapped electrons stay on some of the same metals. An ionised one often settles at another site, and its main level then includes that move. Annealing, which wasn't done, would let an ionised one find lower sites and the glass close up further about it, and so raise its levels. Where no other start held two electrons, some moved metals or an O by 1 to 3 Å to make room for them, and how fast such a form arises is unknown. A hop moves an O or H by over 1.5 Å to another site, or changes what an H is bonded to. It keeps any trapped electrons at every minimum and saddle on its way, and in r²SCAN has a barrier back of at least 0.15 eV. Its barrier is r²SCAN's highest saddle over the start, with no zero-point energy or correction for images. Where it has several, those within 0.1 eV of that one were tested too, and some lower ones, as where its prefactor is large. Its rate adds the waiting time over any of them that lengthens the wait by a quarter or more in some method. An untested one may still be the slowest. A rate is along that one way, and counts no time in any minimum but the start. A hop's end may fall further. A single hop may be undone, so these aren't the activation energies of diffusion. Climbing-image nudged elastic bands (NEBs) ran towards the likeliest neighbouring minima. A saddle was sought at each hump, and any that converged was relaxed down both sides, until saddles, or NEBs with no hump, joined the two ends, or a few rounds had run. The lowest hops found are given, with each sort of end in turn. Rates are from harmonic transition-state theory with quantum modes and no thermal expansion, times Skodje and Truhlar's tunnelling factor for a parabolic barrier. A prefactor is one saddle's rate divided by exp(−barrier/kT), so it includes the zero-point energy, which the barrier leaves out. Every method's rate has r²SCAN's prefactor, in which any other mode within 15 cm⁻¹ of zero counts as 15. The modes are the whole cell's, at the lower cutoff. Structures and charges are r²SCAN's. A metal counts as bonded to O and to H within 2.65 and 2.45 Å for In and 2.65 and 2.45 Å for Mg. A bond to O is broken or made if it passes that by 0.15 Å on both sides. Coordinates are in Å from the O, the vacant site, the H or the middle of two H.", "film's_making": "The film is modelled by 6 cubic and periodic cells of 145 atoms, with no surface and no hydrogen of their own. They're fully oxidised (In at +3, Mg at +2), so no cation dopes them, and they have no carriers. A learned potential cooled each from a melt, at 30 K/ps from 1,900 to 700 K, at no pressure. Its cations began mixed at random, and cells so small can't show whether they would separate. 2 more of this film's cells were dropped for beginning to crystallise. r²SCAN relaxed the cells to zero pressure, though a cube keeps a shear stress, mostly of 1 to 2 GPa, and aged them: it put a vacancy (neutral, and +2) or a proton at each O, or a hydride beside each metal atom, relaxed, undid that and relaxed again, and kept forms that were over 0.04 eV lower with no O–O or metal–metal bond. A wider search can still find lower ones. A sputtered or ALD film isn't made so, and its structure may differ.", "known_errors": "A random sample of defects was repeated, across some tens of amorphous oxides of In or Sn with various other cations. At the same structures, 55 r²SCAN barriers differed in VASP by 0.04 eV (root mean square; 5% of their mean). Against the RPA at the same structures, 227 barriers differed by 14% of their mean in r²SCAN, 8% in HSE06, 7% in DD-PBE0 and 18% in HISS (root mean squares). On average r²SCAN's were 7% lower, and HISS's 7% higher. The following tests are of the same methods in amorphous In–Ga–Zn oxides, and not in this film. At 34 sites r²SCAN's search was repeated with twice the effort and another seed. Of their 50 lowest barriers, 37 stayed within 0.05 eV. The rest moved by a median of 24%, and three several-fold, mostly as the defect began in another form. At the full cutoff and with opposite finite differences, 12 hops' r²SCAN prefactors moved by 0.08 of a decade (root mean square; 20%), but the harmonic approximation itself wasn't tested. Converged again in cells eight times as large, in r²SCAN at the lower cutoff, 61 barriers moved by 0.10 eV (root mean square; 12% of their mean), and most where the defect rearranges the film widely. Nine more had saddles whose filled level lay over r²SCAN's conduction edge or within 0.3 eV of it, and at least four of those ionised. Even with their electrons kept at the defect, the nine fell by 25% on average (17% in HSE06 at those structures), and two by over 75%. ", "lab_check": "Nothing that this method gives for defects in this film has been checked against measurements. Against six measured amorphous oxides with Sn or Mg, HSE06's gaps were on average 31% too narrow, and HISS's and DD-PBE0's 12 and 15% off (root mean squares). What follows is of the same method in oxides of In, Ga and Zn alone. We found no measured barrier or rate that is known to be this defect's, so these values are unchecked. Models of films' anneals and transistors' drift that were built on like calculations have missed their tests against measurements.", "cell": {"atoms": "In50 Mg10 O85", "side_Å": 12.41, "film's_density_g/cm³": 6.47}, "site": "cell 1, site 95 (In3Mg), an O that was chosen at random, apart from its cell's others", "charges": [{"charge": "+2", "start": {"vacant_O_site_in_the_perfect_film,_which_isn't_the_chosen_one": {"its_metals_(and_how_many_O_each_has)": "In at 2.10 Å (5 O), In at 2.12 Å (6 O), In at 2.13 Å (5 O), In at 2.53 Å (6 O)", "Bader_charge_e": -1.27, "electron's_potential_energy_over_the_mean_at_O_eV": 0.11}}, "search": "24 relaxations at neighbouring places, 38 NEBs and 43 saddles", "hops": [{"hop": "the vacancy moves", "saddles_on_the_way": 1, "film's_change": {"furthest_move": "O by 2.44 Å", "move_over_0.5_Å": "3 O and 1 In", "bonds_broken": "4 In–O and 2 Mg–O", "bonds_made": "5 In–O"}, "saddle": {"its_unstable_mode_moves_most": "O", "moving_O's_metals": "In at 2.04 Å (5 O), In at 2.23 Å (6 O), In at 2.30 Å (6 O)", "atoms_within_3.5_Å_of_the_moving_O_xyz": "O 0.00 0.00 0.00; In -0.83 1.85 -0.26; In -1.80 -0.85 1.00; In 0.08 -2.07 -0.99; O -0.11 -2.28 1.15; In 2.14 1.27 1.29; O 1.15 2.68 -0.04; O -2.80 1.10 0.25; O -2.11 -1.96 -0.91; O -1.05 1.99 -2.29; In -0.35 0.28 -3.27; O 2.87 -0.77 1.46; O 2.17 -2.17 -1.40; O -1.73 0.01 2.91; O 1.85 0.31 -2.86", "imaginary_wavenumber_cm⁻¹": 54}, "end": {"metals_about_the_emptied_site": "In3"}, "end_over_the_start_eV": {"r²SCAN": -0.28, "HSE06": -0.35, "DD-PBE0": -0.35, "HISS": -0.48, "HSE06, relaxed": -0.33}, "barrier_eV": {"r²SCAN": 0.41, "HSE06": 0.45, "DD-PBE0": 0.46, "HISS": 0.5, "HSE06, relaxed": 0.47}, "barrier's_range_across_methods": {"eV": 0.08, "percent_of_their_mean": 18}, "repeats": [{"method": "r²SCAN in VASP 6.6.1, with its usual PAW potentials (In_d, Mg_pv, O and H), at 600 eV and at the same k-point and structures. Where a filled level lies within 0.5 eV of the conduction edge, the lower of a singlet and a triplet is taken. A charged cell's PBEsol start warns of BRMIX, as it begins from neutral atoms.", "barrier_eV": 0.41}], "zero-point_change_eV": -0.01, "rates": {"100 °C": {"prefactor_THz": 1.4, "log10_of_the_rate_per_second": {"r²SCAN": 6.5, "HSE06": 6.0, "DD-PBE0": 6.0, "HISS": 5.4, "HSE06, relaxed": 5.8}, "range_in_decades": 1.1}, "250 °C": {"prefactor_THz": 1.3, "log10_of_the_rate_per_second": {"r²SCAN": 8.1, "HSE06": 7.8, "DD-PBE0": 7.7, "HISS": 7.4, "HSE06, relaxed": 7.6}, "range_in_decades": 0.8}, "400 °C": {"prefactor_THz": 1.3, "log10_of_the_rate_per_second": {"r²SCAN": 9.0, "HSE06": 8.7, "DD-PBE0": 8.7, "HISS": 8.4, "HSE06, relaxed": 8.6}, "range_in_decades": 0.6}}}, {"hop": "the vacancy moves", "saddles_on_the_way": 2, "at_the_highest": "a rearrangement on the way", "film's_change": {"furthest_move": "O by 1.59 Å", "move_over_0.5_Å": "3 O", "bonds_broken": "3 In–O and 1 Mg–O", "bonds_made": "2 In–O"}, "saddle": {"its_unstable_mode_moves_most": "O", "moving_O's_metals": "In at 2.03 Å (4 O), In at 2.10 Å (5 O), Mg at 2.49 Å (5 O)", "atoms_within_3.5_Å_of_the_moving_O_xyz": "O 0.00 0.00 0.00; In 0.87 -1.26 -1.33; In -1.28 1.64 -0.27; Mg -0.56 -1.91 1.50; In 2.18 1.62 -0.09; O 0.47 2.85 -0.11; O 1.19 -1.41 2.40; O 3.02 -0.24 0.34; In -2.51 -1.48 -1.02; O -0.84 -2.32 -1.94; O -2.59 0.53 -1.71; O -2.60 -1.66 0.99; O -2.92 1.38 0.93; O 1.46 -0.32 -3.07", "imaginary_wavenumber_cm⁻¹": 140}, "end": {"metals_about_the_emptied_site": "In3"}, "end_over_the_start_eV": {"r²SCAN": 0.39, "HSE06": 0.18, "DD-PBE0": 0.17, "HISS": -0.06, "HSE06, relaxed": 0.19}, "barrier_eV": {"r²SCAN": 0.67, "HSE06": 0.58, "DD-PBE0": 0.57, "HISS": 0.49, "HSE06, relaxed": 0.58}, "barrier's_range_across_methods": {"eV": 0.18, "percent_of_their_mean": 31}, "zero-point_change_eV": 0.02, "rates": {"100 °C": {"prefactor_THz": 0.8, "log10_of_the_rate_per_second": {"r²SCAN": 2.9, "HSE06": 4.1, "DD-PBE0": 4.2, "HISS": 5.3, "HSE06, relaxed": 4.1}, "range_in_decades": 2.4}, "250 °C": {"prefactor_THz": 0.92, "log10_of_the_rate_per_second": {"r²SCAN": 5.5, "HSE06": 6.4, "DD-PBE0": 6.4, "HISS": 7.3, "HSE06, relaxed": 6.4}, "range_in_decades": 1.7}, "400 °C": {"prefactor_THz": 0.98, "log10_of_the_rate_per_second": {"r²SCAN": 7.0, "HSE06": 7.7, "DD-PBE0": 7.7, "HISS": 8.3, "HSE06, relaxed": 7.6}, "range_in_decades": 1.4}}}, {"hop": "the vacancy moves", "saddles_on_the_way": 1, "film's_change": {"furthest_move": "O by 2.37 Å", "move_over_0.5_Å": "2 O", "bonds_broken": "4 In–O", "bonds_made": "3 In–O"}, "saddle": {"its_unstable_mode_moves_most": "O", "moving_O's_metals": "In at 2.13 Å (5 O), In at 2.33 Å (6 O)", "atoms_within_3.5_Å_of_the_moving_O_xyz": "O 0.00 0.00 0.00; In -2.10 -0.26 -0.21; In 1.48 -1.36 1.18; In -0.36 1.42 2.22; In -0.03 -1.26 -2.44; O 0.02 0.84 -2.63; O -2.10 0.31 1.83; O 1.22 0.24 2.55; In -0.79 2.36 -1.47; O 2.93 -0.09 0.16; In 2.23 1.95 0.16; O -0.15 -2.76 1.75; O -2.16 -1.31 -2.11; O -2.71 1.67 -0.88", "imaginary_wavenumber_cm⁻¹": 155}, "end": {"metals_about_the_emptied_site": "In4"}, "end_over_the_start_eV": {"r²SCAN": -0.02, "HSE06": -0.15, "DD-PBE0": -0.15, "HISS": -0.29, "HSE06, relaxed": -0.16}, "barrier_eV": {"r²SCAN": 0.68, "HSE06": 0.67, "DD-PBE0": 0.67, "HISS": 0.7, "HSE06, relaxed": 0.67}, "barrier's_range_across_methods": {"eV": 0.04, "percent_of_their_mean": 5}, "zero-point_change_eV": -0.01, "rates": {"100 °C": {"prefactor_THz": 11.0, "log10_of_the_rate_per_second": {"r²SCAN": 3.9, "HSE06": 4.0, "DD-PBE0": 4.0, "HISS": 3.5, "HSE06, relaxed": 3.9}, "range_in_decades": 0.5}, "250 °C": {"prefactor_THz": 11.0, "log10_of_the_rate_per_second": {"r²SCAN": 6.5, "HSE06": 6.6, "DD-PBE0": 6.6, "HISS": 6.3, "HSE06, relaxed": 6.6}, "range_in_decades": 0.4}, "400 °C": {"prefactor_THz": 12.0, "log10_of_the_rate_per_second": {"r²SCAN": 8.0, "HSE06": 8.1, "DD-PBE0": 8.1, "HISS": 7.8, "HSE06, relaxed": 8.0}, "range_in_decades": 0.3}}}]}, {"charge": "0", "start": {"vacant_O_site_in_the_perfect_film": {"its_metals_(and_how_many_O_each_has)": "Mg at 2.09 Å (4 O), In at 2.11 Å (5 O), In at 2.16 Å (5 O), In at 2.37 Å (5 O)", "Bader_charge_e": -1.35, "electron's_potential_energy_over_the_mean_at_O_eV": -0.34}, "trapped_electrons": {"of_the_highest_filled_level": "In with 3 O has 20% (and gains 0.72 e), In with 4 O has 11% (and gains 0.40 e)", "closest_of_those_metals": "In–In at 2.92 Å, against 3.61 in the perfect film"}}, "search": "12 relaxations at neighbouring places, 14 NEBs and 15 saddles", "ionising": "It can give electrons to the conduction band. In r²SCAN the lowest such way found has its top 0.59 eV over the start. That is only an upper bound, and has no rate, since the band lies well over its true edge at this k-point. That way is lower than any hop that was found at this charge, so in r²SCAN it would probably ionise first.", "hops": [{"hop": "the vacancy moves", "saddles_on_the_way": 1, "film's_change": {"furthest_move": "O by 2.37 Å", "move_over_0.5_Å": "2 O, 1 Mg and 1 In", "bonds_broken": "2 In–O and 2 Mg–O", "bonds_made": "3 In–O and 1 Mg–O"}, "saddle": {"its_unstable_mode_moves_most": "O", "moving_O's_metals": "Mg at 1.92 Å (4 O), In at 2.08 Å (5 O), In at 2.12 Å (4 O)", "atoms_within_3.5_Å_of_the_moving_O_xyz": "O 0.00 0.00 0.00; Mg 0.87 -1.35 1.05; In -1.34 -0.74 -1.40; In 0.02 2.07 -0.49; In 1.97 -0.08 -1.97; O 0.34 -1.47 -2.36; O -1.45 1.37 -2.08; O -1.77 2.31 0.50; O -0.22 -1.45 2.80; O 2.50 -0.75 1.95; O 1.04 -3.07 0.28", "imaginary_wavenumber_cm⁻¹": 154}, "end": {"trapped_electrons": {"of_the_highest_filled_level": "In with 5 O has 22% (and gains 0.71 e), In with 5 O has 7% (and gains 0.24 e)", "closest_of_those_metals": "In–In at 2.90 Å, against 3.08 in the perfect film"}, "metals_about_the_emptied_site": "In3"}, "end_over_the_start_eV": {"r²SCAN": 0.14, "HSE06": 0.32, "DD-PBE0": 0.34, "HISS": 0.55, "HSE06, relaxed": 0.31}, "barrier_eV": {"r²SCAN": 0.94, "HSE06": 1.19, "DD-PBE0": 1.26, "HISS": 1.63, "HSE06, relaxed": 1.18}, "barrier's_range_across_methods": {"eV": 0.69, "percent_of_their_mean": 56}, "repeats": [{"method": "r²SCAN in VASP 6.6.1, with its usual PAW potentials (In_d, Mg_pv, O and H), at 600 eV and at the same k-point and structures. Where a filled level lies within 0.5 eV of the conduction edge, the lower of a singlet and a triplet is taken. A charged cell's PBEsol start warns of BRMIX, as it begins from neutral atoms.", "barrier_eV": 0.95}], "zero-point_change_eV": -0.06, "rates": {"100 °C": {"prefactor_THz": 170.0, "log10_of_the_rate_per_second": {"DD-PBE0": -2.7}}, "250 °C": {"prefactor_THz": 140.0, "log10_of_the_rate_per_second": {"DD-PBE0": 2.1}}, "400 °C": {"prefactor_THz": 130.0, "log10_of_the_rate_per_second": {"DD-PBE0": 4.7}}}, "notes": ["At the saddle, in r²SCAN, HSE06, HISS and relaxed HSE06, the highest filled level lies over the conduction edge or within 0.3 eV of it, so in a larger cell the band may take its electrons.", "At the end, in r²SCAN, the highest filled level lies over the conduction edge or within 0.3 eV of it, so in a larger cell the band may take its electrons."]}], "notes": ["The search went on past any minimum in which its electrons stayed on the same two metals, or in the same lone pair of a Sn, Sb or Ge, and counted that as its own site."]}], "note_on_the_runs": "A run of rough relaxations has up to four, with the time of all and the steps of the longest.", "run_times": ["rough r²SCAN relaxations of a search, in our DFT code, 12 runs (144 atoms): 215 to 1,420 s each on 4 vCPUs (AMD EPYC, Intel Xeon).", "rough r²SCAN bands, with their saddles and descents, in our DFT code, 52 runs (144 atoms): 136 to 4,650 s each on 4 vCPUs (AMD EPYC, Intel Xeon).", "r²SCAN saddle search and single point, in our DFT code, 5 runs (144 atoms): 148 to 550 s each on 8 vCPUs (AMD EPYC, Intel Xeon).", "single points in HSE06, DD-PBE0, HISS, with the search for lower states, in our DFT code, 8 runs (144 atoms): 36 to 92 s each on one H100.", "HSE06 saddle search and single point, in our DFT code, 4 runs (144 atoms): 26 to 28 s each on one H100.", "r²SCAN relaxation and single point, in our DFT code, 4 runs (144 atoms): 119 to 502 s each on 8 vCPUs (AMD EPYC, Intel Xeon).", "HSE06 relaxation and single point, in our DFT code, 4 runs (144 atoms): 20 to 23 s each on one H100.", "the whole cell's rough r²SCAN force constants, by finite differences, in our DFT code, 6 runs (144 atoms): 131 to 185 s each on one H100."]}